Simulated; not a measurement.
{"series": "Cu clusters on Si(100)-(2×1), with one Cl on each dimer atom", "what_changes": "the number of atoms", "about": "These values are gathered from the members' own records, and the series may have further members that aren't given here. A pair of members is compared in the methods that have both. The methods disagree on it if two put it in opposite orders, each by more than any stated margin, and it's otherwise too close to tell if one is within that margin. Signs are counted likewise. A percentage is null where the mean size is within the margin. Agreement between methods doesn't show that they're right.", "quantities": [{"quantity": "heaped less flat, for the whole cluster (positive if flat is lower), in eV", "methods_and_checks": ["Slab DFT in our DFT code, on the lowest flat and heaped clusters that a search with learned potentials and DFT found. Each semilocal method relaxed those, and any hybrid's or VASP's values are single points. A positive binding is a gain. One that breaks or much stretches a bond of the slab counts as reacted, and is used only where no other was found, or where most clusters react. A cluster is heaped if an atom sits on top of others, or stands over 1.2 Å above one and clearly further from the slab, so an upright one counts. Any other is called flat, and can be tilted, puckered or even three-dimensional. Either may be a saddle. This method missed our own marks against measurements. In r²SCAN+rVV10, dimers' binding on metals had a median error of 47% (0.09 eV; always guessing the measured median gives 34%), too strong in 6 of 14, with the right sign in 10 of 11 changes over 0.1 eV. Lone atoms' binding, nearly all on metals, had a median error of 26% (0.53 eV; always guessing the measured median gives 15%), too strong in 21 of 26, with the right sign in 48 of 62 changes over 0.1 eV. Whether the flat cluster of six is the lower gave the observed wetting in 50 of 59 pairs, and wrongly said 'wets' in 9 and 'does not wet' in 0, while guessing that metals alone are wetted gets 50. No nitride, silica or passivated face was among these. The search can miss a form's lowest cluster, and the slab, its mesh or a sheet's cell can be too small. A search of twice the effort from another seed, on 25 random pairs whose surface mostly stays intact, ended over 0.1 eV lower for 8 of 129 structures and as much higher for 1 (by at most 1.2 eV, or 11% of that one's binding against free atoms). It found 6 forms that the first hadn't, and missed 3. With a denser mesh (and a metal one layer thicker) or a wider sheet, the binding per atom of 12 clusters of four against free atoms moved by at most 0.09 eV (2%). Heaped less flat moved by at most 0.11 eV (10% of its mean size), but for one case whose new search missed the lowest heap, by 2.0 eV."], "members": [{"member": "2 atoms", "note": "Its heaped form reaches 2.2 Å deeper than the flat one, into the surface or a hollow of it, and so isn't a mound on top. A reacted structure lies 1.1 eV lower in r²SCAN+rVV10. Its own record lists doubts.", "r²SCAN+rVV10": -0.09, "PBEsol": -0.19, "rev-vdW-DF2": -0.02, "HSE06+D3(BJ)": -0.14}, {"member": "3 atoms", "note": "Its flat form's atoms differ in height by 1.7 Å, so that form isn't a level layer. A reacted structure lies 0.9 eV lower in r²SCAN+rVV10. Its own record lists doubts.", "r²SCAN+rVV10": 0.32, "PBEsol": 0.27, "rev-vdW-DF2": 0.24}, {"member": "4 atoms", "note": "Its flat form's atoms differ in height by 1.4 Å, so that form isn't a level layer. A reacted structure lies 2.3 eV lower in r²SCAN+rVV10. Its own record lists doubts.", "r²SCAN+rVV10": -0.1, "PBEsol": -0.24, "rev-vdW-DF2": -0.15, "HSE06+D3(BJ)": -0.18}, {"member": "5 atoms", "note": "Its heaped form reaches 1.0 Å deeper than the flat one, into the surface or a hollow of it, and so isn't a mound on top. A reacted structure lies 1.7 eV lower in r²SCAN+rVV10. Its own record lists doubts.", "r²SCAN+rVV10": -0.16, "PBEsol": -0.02, "rev-vdW-DF2": -0.15}, {"member": "6 atoms", "note": "Its flat form's atoms differ in height by 1.8 Å, so that form isn't a level layer. A reacted structure lies 2.8 eV lower in r²SCAN+rVV10. Its own record lists doubts.", "r²SCAN+rVV10": -0.12, "PBEsol": -0.15, "HSE06+D3(BJ)": -0.34}], "agreement": {"margin": 0.05, "all methods": {"on_each_member's_sign": {"agree": 3, "disagree": 0, "too_close_to_tell": 2}, "on_each_pair's_order": {"agree": 4, "disagree": 3, "too_close_to_tell": 3}}, "PBEsol against r²SCAN+rVV10": {"on_each_member's_sign": {"agree": 4, "disagree": 0, "too_close_to_tell": 1}, "on_each_pair's_order": {"agree": 4, "disagree": 2, "too_close_to_tell": 4}, "mean_difference": -0.036, "mean_absolute_difference_as_percent_of_the_mean_size": 58.2, "mean_absolute_difference_in_changes_between_members_as_percent_of_their_mean_size": 63.6}, "rev-vdW-DF2 against r²SCAN+rVV10": {"on_each_member's_sign": {"agree": 3, "disagree": 0, "too_close_to_tell": 1}, "on_each_pair's_order": {"agree": 4, "disagree": 0, "too_close_to_tell": 2}, "mean_difference": -0.0125, "mean_absolute_difference_as_percent_of_the_mean_size": 31.3, "mean_absolute_difference_in_changes_between_members_as_percent_of_their_mean_size": 35.2}, "HSE06+D3(BJ) against r²SCAN+rVV10": {"on_each_member's_sign": {"agree": 3, "disagree": 0}, "on_each_pair's_order": {"agree": 0, "disagree": 0, "too_close_to_tell": 3}, "mean_difference": -0.117, "mean_absolute_difference_as_percent_of_the_mean_size": 112.9, "mean_absolute_difference_in_changes_between_members_as_percent_of_their_mean_size": null}}}, {"quantity": "binding of the last atom, against a lone adatom, in eV", "methods_and_checks": ["Slab DFT in our DFT code, on the lowest flat and heaped clusters that a search with learned potentials and DFT found. Each semilocal method relaxed those, and any hybrid's or VASP's values are single points. A positive binding is a gain. One that breaks or much stretches a bond of the slab counts as reacted, and is used only where no other was found, or where most clusters react. A cluster is heaped if an atom sits on top of others, or stands over 1.2 Å above one and clearly further from the slab, so an upright one counts. Any other is called flat, and can be tilted, puckered or even three-dimensional. Either may be a saddle. This method missed our own marks against measurements. In r²SCAN+rVV10, dimers' binding on metals had a median error of 47% (0.09 eV; always guessing the measured median gives 34%), too strong in 6 of 14, with the right sign in 10 of 11 changes over 0.1 eV. Lone atoms' binding, nearly all on metals, had a median error of 26% (0.53 eV; always guessing the measured median gives 15%), too strong in 21 of 26, with the right sign in 48 of 62 changes over 0.1 eV. Whether the flat cluster of six is the lower gave the observed wetting in 50 of 59 pairs, and wrongly said 'wets' in 9 and 'does not wet' in 0, while guessing that metals alone are wetted gets 50. No nitride, silica or passivated face was among these. The search can miss a form's lowest cluster, and the slab, its mesh or a sheet's cell can be too small. A search of twice the effort from another seed, on 25 random pairs whose surface mostly stays intact, ended over 0.1 eV lower for 8 of 129 structures and as much higher for 1 (by at most 1.2 eV, or 11% of that one's binding against free atoms). It found 6 forms that the first hadn't, and missed 3. With a denser mesh (and a metal one layer thicker) or a wider sheet, the binding per atom of 12 clusters of four against free atoms moved by at most 0.09 eV (2%). Heaped less flat moved by at most 0.11 eV (10% of its mean size), but for one case whose new search missed the lowest heap, by 2.0 eV."], "members": [{"member": "2 atoms", "note": "In r²SCAN+rVV10 the lone adatom has sunk into the surface, while 1 of the 2 atoms of the cluster that the energies use lies over 1.5 Å higher. So its bindings against lone adatoms include the cost of bringing those up, and don't say how atoms bind when they meet on top of the surface. Its heaped form reaches 2.2 Å deeper than the flat one, into the surface or a hollow of it, and so isn't a mound on top. A reacted structure lies 1.1 eV lower in r²SCAN+rVV10. Its own record lists doubts.", "r²SCAN+rVV10": 0.52, "PBEsol": 0.28, "rev-vdW-DF2": 0.63, "HSE06+D3(BJ)": 0.61}, {"member": "3 atoms", "note": "In r²SCAN+rVV10 the lone adatom has sunk into the surface, while 2 of the 3 atoms of the cluster that the energies use lie over 1.5 Å higher. So its bindings against lone adatoms include the cost of bringing those up, and don't say how atoms bind when they meet on top of the surface. Its flat form's atoms differ in height by 1.7 Å, so that form isn't a level layer. A reacted structure lies 0.9 eV lower in r²SCAN+rVV10. Its own record lists doubts.", "r²SCAN+rVV10": 0.73, "PBEsol": 0.61, "rev-vdW-DF2": 0.74}, {"member": "4 atoms", "note": "In r²SCAN+rVV10 the lone adatom has sunk into the surface, while 2 of the 4 atoms of the cluster that the energies use lie over 1.5 Å higher. So its bindings against lone adatoms include the cost of bringing those up, and don't say how atoms bind when they meet on top of the surface. Its flat form's atoms differ in height by 1.4 Å, so that form isn't a level layer. A reacted structure lies 2.3 eV lower in r²SCAN+rVV10. Its own record lists doubts.", "r²SCAN+rVV10": 0.68, "PBEsol": 0.5, "rev-vdW-DF2": 0.79}, {"member": "5 atoms", "note": "In r²SCAN+rVV10 the lone adatom has sunk into the surface, while 3 of the 5 atoms of the cluster that the energies use lie over 1.5 Å higher. So its bindings against lone adatoms include the cost of bringing those up, and don't say how atoms bind when they meet on top of the surface. Its heaped form reaches 1.0 Å deeper than the flat one, into the surface or a hollow of it, and so isn't a mound on top. A reacted structure lies 1.7 eV lower in r²SCAN+rVV10. Its own record lists doubts.", "r²SCAN+rVV10": 0.8, "PBEsol": 0.48, "rev-vdW-DF2": 0.78}, {"member": "6 atoms", "note": "In r²SCAN+rVV10 the lone adatom has sunk into the surface, while 3 of the 6 atoms of the cluster that the energies use lie over 1.5 Å higher. So its bindings against lone adatoms include the cost of bringing those up, and don't say how atoms bind when they meet on top of the surface. Its flat form's atoms differ in height by 1.8 Å, so that form isn't a level layer. A reacted structure lies 2.8 eV lower in r²SCAN+rVV10. Its own record lists doubts.", "r²SCAN+rVV10": 0.59, "PBEsol": 0.44, "rev-vdW-DF2": 0.68}], "agreement": {"margin": 0.05, "all methods": {"on_each_member's_sign": {"agree": 5, "disagree": 0}, "on_each_pair's_order": {"agree": 5, "disagree": 1, "too_close_to_tell": 4}}, "PBEsol against r²SCAN+rVV10": {"on_each_member's_sign": {"agree": 5, "disagree": 0}, "on_each_pair's_order": {"agree": 6, "disagree": 1, "too_close_to_tell": 3}, "mean_difference": -0.202, "mean_absolute_difference_as_percent_of_the_mean_size": 30.4, "mean_absolute_difference_in_changes_between_members_as_percent_of_their_mean_size": 70.0}, "rev-vdW-DF2 against r²SCAN+rVV10": {"on_each_member's_sign": {"agree": 5, "disagree": 0}, "on_each_pair's_order": {"agree": 6, "disagree": 0, "too_close_to_tell": 4}, "mean_difference": 0.06, "mean_absolute_difference_as_percent_of_the_mean_size": 10.2, "mean_absolute_difference_in_changes_between_members_as_percent_of_their_mean_size": 51.4}}}, {"quantity": "energy per atom over the bulk metal, in eV", "methods_and_checks": ["Slab DFT in our DFT code, on the lowest flat and heaped clusters that a search with learned potentials and DFT found. Each semilocal method relaxed those, and any hybrid's or VASP's values are single points. A positive binding is a gain. One that breaks or much stretches a bond of the slab counts as reacted, and is used only where no other was found, or where most clusters react. A cluster is heaped if an atom sits on top of others, or stands over 1.2 Å above one and clearly further from the slab, so an upright one counts. Any other is called flat, and can be tilted, puckered or even three-dimensional. Either may be a saddle. This method missed our own marks against measurements. In r²SCAN+rVV10, dimers' binding on metals had a median error of 47% (0.09 eV; always guessing the measured median gives 34%), too strong in 6 of 14, with the right sign in 10 of 11 changes over 0.1 eV. Lone atoms' binding, nearly all on metals, had a median error of 26% (0.53 eV; always guessing the measured median gives 15%), too strong in 21 of 26, with the right sign in 48 of 62 changes over 0.1 eV. Whether the flat cluster of six is the lower gave the observed wetting in 50 of 59 pairs, and wrongly said 'wets' in 9 and 'does not wet' in 0, while guessing that metals alone are wetted gets 50. No nitride, silica or passivated face was among these. The search can miss a form's lowest cluster, and the slab, its mesh or a sheet's cell can be too small. A search of twice the effort from another seed, on 25 random pairs whose surface mostly stays intact, ended over 0.1 eV lower for 8 of 129 structures and as much higher for 1 (by at most 1.2 eV, or 11% of that one's binding against free atoms). It found 6 forms that the first hadn't, and missed 3. With a denser mesh (and a metal one layer thicker) or a wider sheet, the binding per atom of 12 clusters of four against free atoms moved by at most 0.09 eV (2%). Heaped less flat moved by at most 0.11 eV (10% of its mean size), but for one case whose new search missed the lowest heap, by 2.0 eV."], "members": [{"member": "2 atoms", "note": "Its heaped form reaches 2.2 Å deeper than the flat one, into the surface or a hollow of it, and so isn't a mound on top. A reacted structure lies 1.1 eV lower in r²SCAN+rVV10. Its own record lists doubts.", "r²SCAN+rVV10": 1.54, "PBEsol": 1.31, "rev-vdW-DF2": 1.44}, {"member": "3 atoms", "note": "Its flat form's atoms differ in height by 1.7 Å, so that form isn't a level layer. A reacted structure lies 0.9 eV lower in r²SCAN+rVV10. Its own record lists doubts.", "r²SCAN+rVV10": 1.38, "PBEsol": 1.16, "rev-vdW-DF2": 1.29}, {"member": "4 atoms", "note": "Its flat form's atoms differ in height by 1.4 Å, so that form isn't a level layer. A reacted structure lies 2.3 eV lower in r²SCAN+rVV10. Its own record lists doubts.", "r²SCAN+rVV10": 1.32, "PBEsol": 1.1, "rev-vdW-DF2": 1.21}, {"member": "5 atoms", "note": "Its heaped form reaches 1.0 Å deeper than the flat one, into the surface or a hollow of it, and so isn't a mound on top. A reacted structure lies 1.7 eV lower in r²SCAN+rVV10. Its own record lists doubts.", "r²SCAN+rVV10": 1.26, "PBEsol": 1.08, "rev-vdW-DF2": 1.16}, {"member": "6 atoms", "note": "Its flat form's atoms differ in height by 1.8 Å, so that form isn't a level layer. A reacted structure lies 2.8 eV lower in r²SCAN+rVV10. Its own record lists doubts.", "r²SCAN+rVV10": 1.25, "PBEsol": 1.07, "rev-vdW-DF2": 1.15}], "agreement": {"margin": 0.04, "all methods": {"on_each_member's_sign": {"agree": 5, "disagree": 0}, "on_each_pair's_order": {"agree": 7, "disagree": 0, "too_close_to_tell": 3}}, "PBEsol against r²SCAN+rVV10": {"on_each_member's_sign": {"agree": 5, "disagree": 0}, "on_each_pair's_order": {"agree": 7, "disagree": 0, "too_close_to_tell": 3}, "mean_difference": -0.206, "mean_absolute_difference_as_percent_of_the_mean_size": 15.3, "mean_absolute_difference_in_changes_between_members_as_percent_of_their_mean_size": 20.0}, "rev-vdW-DF2 against r²SCAN+rVV10": {"on_each_member's_sign": {"agree": 5, "disagree": 0}, "on_each_pair's_order": {"agree": 9, "disagree": 0, "too_close_to_tell": 1}, "mean_difference": -0.1, "mean_absolute_difference_as_percent_of_the_mean_size": 7.4, "mean_absolute_difference_in_changes_between_members_as_percent_of_their_mean_size": 5.7}}}]}